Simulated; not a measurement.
{"property": "nucleation of a metal on a surface: a small cluster, flat against heaped", "metal": "Au", "atoms": 3, "substrate": "bare RuAl(110)", "series": ["Au clusters on bare RuAl(110), by the number of atoms", "Clusters of 3 atoms on bare RuAl(110), by the metal", "Clusters of 3 Au atoms, by the substrate"], "slab": "The slab was cut from the bulk crystal, with 4 atomic layers. The lowest 2 are held at the bulk's places. Its cell has 64 atoms. In r²SCAN+rVV10 this slab is slightly lower with weak magnetic moments, which may be an artefact of the functional.", "method": "Plane-wave PAW DFT, with a dipole correction, a 3×3 k-mesh and 0.15 eV of Gaussian smearing, from which the energies are extrapolated to none. PBEsol (cutoff 420 eV) chose the structures. r²SCAN+rVV10 (450 eV) and RPBE (420 eV) relaxed those again wherever they give a value, with no wider search. All are on r²SCAN+rVV10's lattice. In the DFT code each final energy had a search for lower electronic states with collinear spins, which doesn't try every magnetic order. There is no spin–orbit, zero-point or thermal term, and no vibrations were calculated. The free atom is in each method's lowest state, which needn't be the real atom's.", "search": "The learned potentials PET-MAD-S v1.6.0 and PET-OMat-S v1.0.0 (with D3) and a third one relaxed 370 random, grown and altered starts, and any that split or came within 4.3 Å of its periodic image was dropped. PBEsol at 420 eV on a 2×2 k-mesh shifted off Γ began to relax 17 of their low structures, and went on with 8, of which 4 had the full settings. A potential also chose some of the relaxations' steps, but every structure here ends on DFT's own forces (at most 0.06 eV/Å, or 0.08 in the other relaxed methods). In r²SCAN+rVV10 the lone adatom is a lower one, at another site or spin than the one that is printed, from a separate search for its diffusion in the same cell. The clusters had no such search, so that is left out of the agreement on the binding's sign.", "definitions": "A cluster is heaped if an atom sits on top of others, or stands over 1.2 Å above one and clearly further from the slab, so an upright one counts. Any other is called flat, and can be tilted, puckered or even three-dimensional. Either may be a saddle. One under which a bond of the slab has parted counts apart, as reacted. Reactions, alloying and defects weren't searched for. But for their difference, the energies are of the lower of flat and heaped, and a positive binding is a gain.", "known_errors": "This method missed our own marks against measurements. In r²SCAN+rVV10, dimers' binding on metals had a median error of 47% (0.09 eV; always guessing the measured median gives 34%), too strong in 6 of 14, with the right sign in 10 of 11 changes over 0.1 eV. Lone atoms' binding, nearly all on metals, had a median error of 26% (0.53 eV; always guessing the measured median gives 15%), too strong in 21 of 26, with the right sign in 48 of 62 changes over 0.1 eV. Whether the flat cluster of six is the lower gave the observed wetting in 50 of 59 pairs, and wrongly said 'wets' in 9 and 'does not wet' in 0, while guessing that metals alone are wetted gets 50. No nitride, silica or passivated face was among these. A search of twice the effort from another seed, on 25 random pairs of this sort, ended over 0.1 eV lower for 8 of 129 structures and as much higher for 1 (by at most 1.2 eV, or 11% of that one's binding against free atoms). It found 6 forms that the first hadn't, and missed 3. With a denser mesh (and a metal one layer thicker) or a wider sheet, the binding per atom of 12 clusters of four against free atoms moved by at most 0.09 eV (2%). Heaped less flat moved by at most 0.11 eV (10% of its mean size), but for one case whose new search missed the lowest heap, by 2.0 eV.", "doubts": ["Some of these results are doubtful; see the notes after them."], "energies_eV": {"heaped less flat, for the whole cluster (positive if flat is lower)": {"PBEsol": 0.97, "r²SCAN+rVV10": 1.05, "RPBE": 0.65}, "binding per atom, against lone adatoms": {"PBEsol": 0.16, "r²SCAN+rVV10": 0.12, "RPBE": 0.07}, "binding of the last atom, against a lone adatom": {"PBEsol": 0.26, "r²SCAN+rVV10": 0.27, "RPBE": 0.13}, "energy per atom over the bulk metal": {"PBEsol": -0.04, "r²SCAN+rVV10": 0.02, "RPBE": -0.29}, "binding per atom, against free atoms": {"PBEsol": 3.78, "r²SCAN+rVV10": 3.8, "RPBE": 2.75}}, "agreement_on_the_sign": {"heaped less flat, for the whole cluster (positive if flat is lower)": "all 3 methods agree", "binding per atom, against lone adatoms": "all 2 methods agree"}, "structures_in_PBEsol": {"surface_cell_ang": [[11.91, 0.0], [-5.95, 8.42]], "flat": {"shape": "planar", "raised_atoms": 0, "distances_between_neighbours_ang": [2.84, 2.84], "each_atom's_nearest_in_the_slab_ang": ["Al 2.47, Al 2.59, Ru 2.79, Ru 2.80", "Ru 2.63, Ru 2.67, Al 2.71", "Ru 2.63, Ru 2.67, Al 2.71"], "heights_over_the_clean_slab's_highest_atom_but_H_ang": [1.91, 2.14, 2.14], "largest_move_of_a_slab_atom_but_H_ang": 0.15, "bader_charge_e": -1.5, "atoms'_Hirshfeld_moments_muB": [0.0, 0.0, 0.0], "moment_of_the_cell_muB": 0.0, "work_function_eV": 4.63, "binding_within_the_cluster_lifted_off_and_frozen_eV": 3.46, "binding_of_that_frozen_cluster_to_the_slab_eV": 7.87, "distance_to_its_periodic_image_ang": 6.9, "atoms_from_its_middle_ang": ["Au 0.88 0.00 -0.15", "Au -0.44 2.51 0.08", "Au -0.44 -2.51 0.08"], "nearest_slab_atoms_ang": ["Al -0.57 0.00 -2.15", "Al 2.61 0.00 -2.07", "Ru 1.07 2.06 -2.03", "Ru 1.07 -2.07 -2.03", "Ru -1.99 2.13 -2.07", "Ru -2.00 -2.13 -2.07", "Al -0.42 4.22 -2.02", "Al -0.43 -4.22 -2.02"]}, "heaped": {"shape": "planar", "raised_atoms": 1, "distances_between_neighbours_ang": [2.61, 2.61, 2.93], "each_atom's_nearest_in_the_slab_ang": ["Al 2.57, Ru 2.66, Ru 2.66", "Al 2.57, Ru 2.65, Ru 2.66", "Al 4.28"], "heights_over_the_clean_slab's_highest_atom_but_H_ang": [2.08, 2.08, 4.25], "largest_move_of_a_slab_atom_but_H_ang": 0.07, "bader_charge_e": -0.97, "atoms'_Hirshfeld_moments_muB": [0.0, 0.0, 0.0], "moment_of_the_cell_muB": 0.0, "work_function_eV": 4.91, "binding_within_the_cluster_lifted_off_and_frozen_eV": 4.11, "binding_of_that_frozen_cluster_to_the_slab_eV": 6.25, "distance_to_its_periodic_image_ang": 8.1, "atoms_from_its_middle_ang": ["Au 0.00 -1.46 -0.72", "Au 0.00 1.46 -0.72", "Au 0.00 0.00 1.44"], "nearest_slab_atoms_ang": ["Al 0.00 0.00 -2.84", "Ru -1.51 2.15 -2.80", "Ru 1.51 -2.15 -2.80", "Ru -1.51 -2.15 -2.79", "Ru 1.51 2.15 -2.79"]}}, "lone_adatom": {"binding_against_the_free_atom_eV": {"PBEsol": 3.62, "r²SCAN+rVV10": 3.67, "RPBE": 2.68}, "in_PBEsol": {"each_atom's_nearest_in_the_slab_ang": ["Al 2.57, Ru 2.63, Ru 2.63"], "heights_over_the_clean_slab's_highest_atom_but_H_ang": [2.08], "largest_move_of_a_slab_atom_but_H_ang": 0.08, "bader_charge_e": -0.52, "atoms'_Hirshfeld_moments_muB": [0.0], "moment_of_the_cell_muB": 0.0, "work_function_eV": 4.69}}, "free_atom's_unpaired_electrons": {"PBEsol": 1.0, "r²SCAN+rVV10": 1.0, "RPBE": 1.0}, "bulk_metal_cohesive_energy_eV": {"PBEsol": 3.73, "r²SCAN+rVV10": 3.82, "RPBE": 2.46}, "clean_slab_in_PBEsol": {"work_function_eV": 4.78}, "other_runs": "Those of the lone adatom, the clean slab and the other references are in this pair's record of two atoms, and each smaller cluster's in its own.", "notes_on_the_results": {"doubts": ["The program questioned the state or energy of the lone adatom in r²SCAN+rVV10 (lower_energy_magnetic_state), the heaped cluster of 2 in r²SCAN+rVV10 (unconfirmed_state), the heaped cluster in r²SCAN+rVV10 (unconfirmed_state) and the clean slab in r²SCAN+rVV10 (lower_energy_magnetic_state).", "The clean slab is magnetic in r²SCAN+rVV10, which may be an artefact, and the energies there include whatever of that magnetism the metal quenches."]}, "run_times": ["relaxations with a learned potential, and not DFT, 4 runs (67 atoms): 1 to 14 s each on one shared H100.", "search for a cluster's structures on the learned potential PET-MAD-S v1.6.0 (67 atoms): 204 s on 8 vCPUs (Intel Xeon).", "search for a cluster's structures on the learned potential PET-OMat-S v1.0.0 (67 atoms): 127 s on 8 vCPUs (Intel Xeon).", "PBEsol points of a first look at a cluster, in the DFT code, 7 runs (67 atoms): 9 to 12 s each on one H100.", "PBEsol points of a first look at a cluster (first steps chosen on PET-MAD-S v1.6.0, corrected to them), in the DFT code, 4 runs (67 atoms): 16 to 44 s each on one H100.", "PBEsol points of a first look at a cluster (first steps chosen on PET-OMat-S v1.0.0, corrected to them), in the DFT code, 6 runs (67 atoms): 14 to 21 s each on one H100.", "PBEsol points that relax a cluster, with the search for lower states (first steps chosen on PET-OMat-S v1.0.0, corrected to them), in the DFT code (67 atoms): 24 s on one H100.", "PBEsol points that relax a cluster, with the search for lower states, in the DFT code, 3 runs (67 atoms): 18 to 20 s each on one H100.", "r²SCAN+rVV10 points that relax a cluster, with the search for lower states, in the DFT code, 2 runs (67 atoms): 25 to 67 s each on one H100.", "RPBE points that relax a cluster, with the search for lower states, in the DFT code, 2 runs (67 atoms): 26 s each on one H100.", "PBEsol single points of a cluster lifted off its slab, with the search for lower states, in the DFT code, 2 runs (3 atoms): 9 s each on one H100."]}